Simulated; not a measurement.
{"formula": "Fr5Rb3H8", "space_group": "R-3m", "property": "orbital make-up of the electronic states", "method": {"name": "r²SCAN+rVV10, with Löwdin's projections of the states", "program": "our DFT code", "known_error": "In our tests on 61 crystals, our DFT code and VASP agreed within 0.05 eV on a centre and 1 point on a share nine times in ten, but another choice of orbitals often changes a share by 10 to 60% of itself, and typically moves a centre by 0.1 eV, or by 0.3 for an early metal's d and 0.7 for a metal's p."}, "notes": ["Our DFT code projects the states on free atoms' orbitals, made orthogonal by Löwdin's method, and our own script averages over energy, so counts and shares are approximate.", "A shell's centre is the mean energy of the middle 80% of its filled states, over all its element's atoms, and its marks are the means around their 10% and 90% points. Its count includes its share of the bonds, so a formally empty shell has one too.", "Energies are from the valence-band top, and states are counted down to −12 eV, or −17 for Rb 4p. A shell may have gaps between its marks, so its centre is a mean and needn't be a level. Weight in a distant band can pull a mark far out, and the centre too.", "The shares of the highest filled and the lowest empty state are means over any states that are degenerate with them. Those within 0.3 eV can differ, since a flatter band nearby can outweigh that state.", "These states are calculated without spin–orbit coupling, which would split Rb 4p.", "The remaining notes are on the crystal's structure and ground state.", "Nearly all the compounds of Fr from which the hull is built are copies of like elements' compounds, so a missing competing phase is likelier than usual.", "The gap in r²SCAN+rVV10 is typically 20 to 30% too narrow, by our tests."], "caution": "Some of these results are doubtful; see the notes after them.", "structure": {"cell": {"a": 8.808, "c": 21.712}, "sites": [["Fr", "3a", 0, 0, 0], ["Fr", "3b", 0, 0, 0.5], ["Fr", "9d", 0.5, 0, 0.5], ["Rb", "9e", 0.5, 0, 0], ["H", "6c", 0, 0, 0.2569], ["H", "18h", 0.1618, 0.8382, 0.5881]], "relaxed_in": "r²SCAN+rVV10", "starting_structure": "a guess, made by putting other elements into another crystal's structure, with its cell estimated from like compounds, by learned potentials and a fit to DFT's volumes"}, "values": {"filled_shells": {"Rb 4p": {"electrons_per_atom": 6.0, "centre_eV": -10.93, "lower_mark_eV": -11.0, "upper_mark_eV": -10.8}, "H 1s": {"electrons_per_atom": 1.6, "centre_eV": -0.75, "lower_mark_eV": -1.6, "upper_mark_eV": -0.3}}, "shares_within_0.3_eV_of_the_valence_band_top_percent": {"H 1s": 87, "the rest": 13}, "shares_within_0.3_eV_of_the_conduction_band_bottom_percent": {"H 1s": 3, "the rest": 97}, "shares_of_the_highest_filled_state_percent": {"H 1s": 92, "the rest": 8}, "shares_of_the_lowest_empty_state_percent": {"H 1s": 1, "the rest": 99}}, "ground_state": {"method": "r²SCAN+rVV10", "program": "our DFT code", "energy_above_hull_meV_per_atom": 10, "magnetic_order": "none"}, "notes_on_the_results": {"notes": ["The highest energy at which Rb 4p holds most of the states is −10.76 eV, and the next band begins 2.35 eV above that.", "The rest of the states lies in shells that aren't named, such as most elements' outer s, or in no orbital, as between the atoms. At the conduction-band bottom it is so large that the named shells are a poor description. Most metals' empty p shells aren't projected on, so their neighbours' counts and shares take in part of that weight."]}, "run_times": {"this_property": ["Our DFT code, r²SCAN+rVV10 single point with density of states (16 atoms, 4×4×4 k-mesh, 8×8×8 k-mesh for the density of states): 68 s on 16 vCPUs (Intel Xeon)."]}}